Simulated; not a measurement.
{"series": "Thermal ALD on CsCl-type RuSi(110) from Ru3(CO)12", "what_changes": "the co-reactant", "about": "These values are gathered from the members' own records, and the series may have further members that aren't given here. A pair of members is compared in the methods that have both. The methods disagree on it if two put it in opposite orders, each by more than any stated margin, and it's otherwise too close to tell if one is within that margin. Signs are counted likewise. A percentage is null where the mean size is within the margin. Agreement between methods doesn't show that they're right.", "quantities": [{"quantity": "the lowest temperature at which the film grows, limited or not, in K", "methods_and_checks": ["Our own mean-field simulations of thermal ALD on one face of the film, every 25 °C from 50 to 650 °C, with rate constants from plane-wave DFT: rev-vdW-DF2's structures and vibrations, and each functional's single points. Doses are 10 Pa of the precursor for 2 s and 100 Pa of each co-reactant for 10 s. optB88-vdW is close kin to rev-vdW-DF2, and RPBE has no dispersion, which can give a molecule a false barrier to landing. The model has only the film's own surface and buries free carbon only where a quantity says so, so it can miss the decomposition that ends a real window. It assumes that by-products never return, so that an uphill cycle can run, that a dose of Si or B limits itself, and that just one layer of a compound film can react in a cycle, and mixes freely. It also assumes that H and a co-reactant's own species don't crowd the precursor's, though in DFT's layers they do. Many windows rest on that, so a note gives rev-vdW-DF2's value with shared crowding where it differs. Each cycle has its own list of steps, whose choice can change a carbon-bearing precursor's growth hundreds of times, and decide whether there is any. A full layer can jam, since a step's products need their whole size in it, which can give a false lack of growth. Growth can be very sensitive to those sizes: making one residue 7% smaller cut one cycle's a hundredfold, and giving fragments that differ only in H their own sizes, in place of one, moved some onsets by over 200 K, in several functionals alike. Growth counts as the film's where it's near its composition, the precursor doesn't go on depositing with its residues, and no one foreign solid stays favoured, with over one atom a nm² of its foreign elements on the face, through all the doses (in unlimited growth, the precursor's) of the last cycle, or of most of the last ones where they swing. One usually is after some dose, so a real film may be impure. Growth doesn't count as self-limited where a longer dose of the precursor, or of a co-reactant with Al or Zn, was found to raise the deposit steeply, to several layers. All four functionals put every checked deposition from a halide, a carbonyl or RuO4 too far uphill, by about half of its enthalpy's mean size, so a lack of growth, or etching, may be false even where they agree. This model missed our pass mark against published processes (70% of each outcome right, and temperatures within 50 K, better than guessing their median and 75% in order). So did an earlier version, whose cases guided its changes. It ran at its own doses, on flat faces, and is fitted to no case, but wasn't built blind to any. Growth counted, self-limited or not, at any temperature that the paper tried, unless one foreign solid stayed favoured. The figures are rev-vdW-DF2's. Its new cases are too few for a pass. Of 6 processes that grew the metal, it grew it in 3, but all of those are just old cases with one more dose. In 6 that grew an oxide or a nitride, it grew no metal, but nothing else either. For 7 precursors, its temperatures of decomposition were a mean 219 K from the published ones (42% of the absolute temperature; +162 K with its sign), or 120 K (23%; +40 K) if their carbon can become graphite, against 85 K for guessing their median. Many of the published ones are only upper bounds, and one is disputed. On the old cases, which are no test of the changes, it grew the metal in 19 of the 24 that did (RPBE in 4, and rev-vdW-DF2 in 2 if every adsorbate crowds every other), and wrongly in 3 of the 11 that didn't. It was off by 78 K (16%; +58 K) in 18 lowest reported temperatures of growth, against 47 K for guessing, and by 267 K (50%; +255 K) in 8 of decomposition, or 126 K (24%; +37 K) with graphite, against 86 K. Temperatures outside 50 to 650 °C count as those ends, and without graphite 9 of the 15 precursors didn't decompose below 650 °C. Most of the processes that grew the metal burn the ligands of Ru, Rh or Ir, and none confirms the model's growth from a chloride, or of a silicide or an aluminide. The model also missed our pass mark on published processes for Co, Cu, Ni, Pt, W and four nitrides, with no silicide or aluminide among them. They were listed beforehand, but the model was then changed after runs on closely related cycles, and a few weren't calculated. In rev-vdW-DF2 it grew the metal in 13 of 15 that did (7 if every adsorbate crowds every other, and 4 in RPBE), though two of those were only a Cu precursor's own decomposition. The count stayed at 13 until more of nitrogen's steps were added, which made it 14, but that came after these results had been seen, so the gain is no test. It grew the metal in just 2 of 12 more that had been set aside as poorer tests. It grew a conducting nitride in 2 of 10 that did, and only from 450 °C. Of 28 that gave an oxide, another nitride or nothing, it wrongly grew the conductor in 11 (4 with that crowding), and nothing in 14. With O₂ or O₃ as the only co-reactant, all 12 processes of Co, Cu, Ni and W really gave oxides, but it gave the metal in 7. It was off by a mean 122 K (23% of the absolute temperature; +89 K with its sign) in 11 lowest reported temperatures of growth, most of all on the nitrides, against 79 K for guessing their median. In 11 temperatures of decomposition, many only bounds and none on Cu or Ni, it was off by 264 K (51%; +264 K), or 135 K (26%; +84 K) with graphite, against 66 K. Those figures count as 650 °C the 2 that didn't grow below that, and the 7 that didn't decompose (1 with graphite)."], "members": [{"member": "Si2H6", "note": "None up to 923 K in rev-vdW-DF2, r²SCAN+rVV10 and optB88-vdW. At 100 to 125 °C in RPBE the deposit's ratio of Si to Ru is over an eighth off 1, so some or all of it is another silicide or the metal, though it counts as RuSi. Any metal from the precursor by itself grows at this compound face's rates, though it would soon cover the face, so such growth may be false. The precursor's carbon has no sink in the model's main runs, so any that stays shuts the face, and limits the growth by assumption. A lack of deposition by the precursor alone, or a window's upper end, is therefore no sign that it's stable. In the other limit, if its carbon can also become graphite with no barrier, which may be too easy, the precursor alone first goes on depositing at 100 °C in rev-vdW-DF2. Only bare C atoms and chains become graphite, so any other fragments can jam the face, and delay that by over 100 K.", "RPBE": 373.0}, {"member": "Si3H8", "note": "None up to 923 K in rev-vdW-DF2, r²SCAN+rVV10 and optB88-vdW. At 100 to 150 °C in RPBE the deposit's ratio of Si to Ru is over an eighth off 1, so some or all of it is another silicide or the metal, though it counts as RuSi. Any metal from the precursor by itself grows at this compound face's rates, though it would soon cover the face, so such growth may be false. The precursor's carbon has no sink in the model's main runs, so any that stays shuts the face, and limits the growth by assumption. A lack of deposition by the precursor alone, or a window's upper end, is therefore no sign that it's stable. In the other limit, if its carbon can also become graphite with no barrier, which may be too easy, the precursor alone first goes on depositing at 100 °C in rev-vdW-DF2. Only bare C atoms and chains become graphite, so any other fragments can jam the face, and delay that by over 100 K.", "RPBE": 373.0}, {"member": "SiCl4 and then H2", "note": "None up to 923 K in rev-vdW-DF2, r²SCAN+rVV10, optB88-vdW and RPBE. Any metal from the precursor by itself grows at this compound face's rates, though it would soon cover the face, so such growth may be false. The precursor's carbon has no sink in the model's main runs, so any that stays shuts the face, and limits the growth by assumption. A lack of deposition by the precursor alone, or a window's upper end, is therefore no sign that it's stable. In the other limit, if its carbon can also become graphite with no barrier, which may be too easy, the precursor alone first goes on depositing at 100 °C in rev-vdW-DF2. Only bare C atoms and chains become graphite, so any other fragments can jam the face, and delay that by over 100 K."}, {"member": "SiH2Cl2", "note": "None up to 923 K in rev-vdW-DF2, r²SCAN+rVV10 and optB88-vdW. The cycles already deposit from 423 K in r²SCAN+rVV10 (solid C), and only the favouring of that solid keeps this from counting. How much of it would form wasn't calculated. At 500 °C in RPBE the deposit's ratio of Si to Ru is over an eighth off 1, so some or all of it is another silicide or the metal, though it counts as RuSi. Any metal from the precursor by itself grows at this compound face's rates, though it would soon cover the face, so such growth may be false. The precursor's carbon has no sink in the model's main runs, so any that stays shuts the face, and limits the growth by assumption. A lack of deposition by the precursor alone, or a window's upper end, is therefore no sign that it's stable. In the other limit, if its carbon can also become graphite with no barrier, which may be too easy, the precursor alone first goes on depositing at 100 °C in rev-vdW-DF2. Only bare C atoms and chains become graphite, so any other fragments can jam the face, and delay that by over 100 K. ", "RPBE": 773.0}, {"member": "SiH2I2", "note": "None up to 923 K in rev-vdW-DF2, r²SCAN+rVV10 and optB88-vdW. At 500 and 550 to 575 °C in RPBE the deposit's ratio of Si to Ru is over an eighth off 1, so some or all of it is another silicide or the metal, though it counts as RuSi. Any metal from the precursor by itself grows at this compound face's rates, though it would soon cover the face, so such growth may be false. The precursor's carbon has no sink in the model's main runs, so any that stays shuts the face, and limits the growth by assumption. A lack of deposition by the precursor alone, or a window's upper end, is therefore no sign that it's stable. In the other limit, if its carbon can also become graphite with no barrier, which may be too easy, the precursor alone first goes on depositing at 100 °C in rev-vdW-DF2. Only bare C atoms and chains become graphite, so any other fragments can jam the face, and delay that by over 100 K. ", "RPBE": 773.0}, {"member": "SiH3CH3", "note": "None up to 923 K in rev-vdW-DF2, r²SCAN+rVV10 and optB88-vdW. The cycles already deposit from 723 K in rev-vdW-DF2 (solid C), 823 K in r²SCAN+rVV10 (solid C) and 698 K in optB88-vdW (solid C), and only the favouring of that solid keeps this from counting. How much of it would form wasn't calculated. At 600 to 625 °C in RPBE the deposit's ratio of Si to Ru is over an eighth off 1, so some or all of it is another silicide or the metal, though it counts as RuSi. Any metal from the precursor by itself grows at this compound face's rates, though it would soon cover the face, so such growth may be false. The precursor's carbon has no sink in the model's main runs, so any that stays shuts the face, and limits the growth by assumption. A lack of deposition by the precursor alone, or a window's upper end, is therefore no sign that it's stable. In the other limit, if its carbon can also become graphite with no barrier, which may be too easy, the precursor alone first goes on depositing at 100 °C in rev-vdW-DF2. Only bare C atoms and chains become graphite, so any other fragments can jam the face, and delay that by over 100 K.", "RPBE": 873.0}, {"member": "SiH3Cl", "note": "None up to 923 K in rev-vdW-DF2, r²SCAN+rVV10, optB88-vdW and RPBE. Any metal from the precursor by itself grows at this compound face's rates, though it would soon cover the face, so such growth may be false. The precursor's carbon has no sink in the model's main runs, so any that stays shuts the face, and limits the growth by assumption. A lack of deposition by the precursor alone, or a window's upper end, is therefore no sign that it's stable. In the other limit, if its carbon can also become graphite with no barrier, which may be too easy, the precursor alone first goes on depositing at 100 °C in rev-vdW-DF2. Only bare C atoms and chains become graphite, so any other fragments can jam the face, and delay that by over 100 K. Near or below the simulated amounts of SiCl*, DFT's layers rebuild the face or react, so their saturation is unsure, and a real face may go on reacting."}, {"member": "SiH3N(CH3)2", "note": "None up to 923 K in rev-vdW-DF2, r²SCAN+rVV10, optB88-vdW and RPBE. The cycles already deposit from 523 K in rev-vdW-DF2 (solid C), 448 K in r²SCAN+rVV10 (solid C) and 598 K in optB88-vdW (solid C), and only the favouring of that solid keeps this from counting. How much of it would form wasn't calculated. Any metal from the precursor by itself grows at this compound face's rates, though it would soon cover the face, so such growth may be false. The precursor's carbon has no sink in the model's main runs, so any that stays shuts the face, and limits the growth by assumption. A lack of deposition by the precursor alone, or a window's upper end, is therefore no sign that it's stable. In the other limit, if its carbon can also become graphite with no barrier, which may be too easy, the precursor alone first goes on depositing at 100 °C in rev-vdW-DF2. Only bare C atoms and chains become graphite, so any other fragments can jam the face, and delay that by over 100 K."}, {"member": "SiH4", "note": "None up to 923 K in rev-vdW-DF2, r²SCAN+rVV10, optB88-vdW and RPBE. Any metal from the precursor by itself grows at this compound face's rates, though it would soon cover the face, so such growth may be false. The precursor's carbon has no sink in the model's main runs, so any that stays shuts the face, and limits the growth by assumption. A lack of deposition by the precursor alone, or a window's upper end, is therefore no sign that it's stable. In the other limit, if its carbon can also become graphite with no barrier, which may be too easy, the precursor alone first goes on depositing at 100 °C in rev-vdW-DF2. Only bare C atoms and chains become graphite, so any other fragments can jam the face, and delay that by over 100 K."}, {"member": "SiH4 and then H2", "note": "None up to 923 K in rev-vdW-DF2, r²SCAN+rVV10, optB88-vdW and RPBE. Any metal from the precursor by itself grows at this compound face's rates, though it would soon cover the face, so such growth may be false. The precursor's carbon has no sink in the model's main runs, so any that stays shuts the face, and limits the growth by assumption. A lack of deposition by the precursor alone, or a window's upper end, is therefore no sign that it's stable. In the other limit, if its carbon can also become graphite with no barrier, which may be too easy, the precursor alone first goes on depositing at 100 °C in rev-vdW-DF2. Only bare C atoms and chains become graphite, so any other fragments can jam the face, and delay that by over 100 K."}, {"member": "SiHCl3 and then H2", "note": "None up to 923 K in rev-vdW-DF2, r²SCAN+rVV10, optB88-vdW and RPBE. Any metal from the precursor by itself grows at this compound face's rates, though it would soon cover the face, so such growth may be false. The precursor's carbon has no sink in the model's main runs, so any that stays shuts the face, and limits the growth by assumption. A lack of deposition by the precursor alone, or a window's upper end, is therefore no sign that it's stable. In the other limit, if its carbon can also become graphite with no barrier, which may be too easy, the precursor alone first goes on depositing at 100 °C in rev-vdW-DF2. Only bare C atoms and chains become graphite, so any other fragments can jam the face, and delay that by over 100 K."}]}, {"quantity": "the width of the film's window of self-limited growth up to 400 °C, in K (25 for each temperature in it)", "methods_and_checks": ["Our own mean-field simulations of thermal ALD on one face of the film, every 25 °C from 50 to 650 °C, with rate constants from plane-wave DFT: rev-vdW-DF2's structures and vibrations, and each functional's single points. Doses are 10 Pa of the precursor for 2 s and 100 Pa of each co-reactant for 10 s. optB88-vdW is close kin to rev-vdW-DF2, and RPBE has no dispersion, which can give a molecule a false barrier to landing. The model has only the film's own surface and buries free carbon only where a quantity says so, so it can miss the decomposition that ends a real window. It assumes that by-products never return, so that an uphill cycle can run, that a dose of Si or B limits itself, and that just one layer of a compound film can react in a cycle, and mixes freely. It also assumes that H and a co-reactant's own species don't crowd the precursor's, though in DFT's layers they do. Many windows rest on that, so a note gives rev-vdW-DF2's value with shared crowding where it differs. Each cycle has its own list of steps, whose choice can change a carbon-bearing precursor's growth hundreds of times, and decide whether there is any. A full layer can jam, since a step's products need their whole size in it, which can give a false lack of growth. Growth can be very sensitive to those sizes: making one residue 7% smaller cut one cycle's a hundredfold, and giving fragments that differ only in H their own sizes, in place of one, moved some onsets by over 200 K, in several functionals alike. Growth counts as the film's where it's near its composition, the precursor doesn't go on depositing with its residues, and no one foreign solid stays favoured, with over one atom a nm² of its foreign elements on the face, through all the doses (in unlimited growth, the precursor's) of the last cycle, or of most of the last ones where they swing. One usually is after some dose, so a real film may be impure. Growth doesn't count as self-limited where a longer dose of the precursor, or of a co-reactant with Al or Zn, was found to raise the deposit steeply, to several layers. All four functionals put every checked deposition from a halide, a carbonyl or RuO4 too far uphill, by about half of its enthalpy's mean size, so a lack of growth, or etching, may be false even where they agree. This model missed our pass mark against published processes (70% of each outcome right, and temperatures within 50 K, better than guessing their median and 75% in order). So did an earlier version, whose cases guided its changes. It ran at its own doses, on flat faces, and is fitted to no case, but wasn't built blind to any. Growth counted, self-limited or not, at any temperature that the paper tried, unless one foreign solid stayed favoured. The figures are rev-vdW-DF2's. Its new cases are too few for a pass. Of 6 processes that grew the metal, it grew it in 3, but all of those are just old cases with one more dose. In 6 that grew an oxide or a nitride, it grew no metal, but nothing else either. For 7 precursors, its temperatures of decomposition were a mean 219 K from the published ones (42% of the absolute temperature; +162 K with its sign), or 120 K (23%; +40 K) if their carbon can become graphite, against 85 K for guessing their median. Many of the published ones are only upper bounds, and one is disputed. On the old cases, which are no test of the changes, it grew the metal in 19 of the 24 that did (RPBE in 4, and rev-vdW-DF2 in 2 if every adsorbate crowds every other), and wrongly in 3 of the 11 that didn't. It was off by 78 K (16%; +58 K) in 18 lowest reported temperatures of growth, against 47 K for guessing, and by 267 K (50%; +255 K) in 8 of decomposition, or 126 K (24%; +37 K) with graphite, against 86 K. Temperatures outside 50 to 650 °C count as those ends, and without graphite 9 of the 15 precursors didn't decompose below 650 °C. Most of the processes that grew the metal burn the ligands of Ru, Rh or Ir, and none confirms the model's growth from a chloride, or of a silicide or an aluminide. The model also missed our pass mark on published processes for Co, Cu, Ni, Pt, W and four nitrides, with no silicide or aluminide among them. They were listed beforehand, but the model was then changed after runs on closely related cycles, and a few weren't calculated. In rev-vdW-DF2 it grew the metal in 13 of 15 that did (7 if every adsorbate crowds every other, and 4 in RPBE), though two of those were only a Cu precursor's own decomposition. The count stayed at 13 until more of nitrogen's steps were added, which made it 14, but that came after these results had been seen, so the gain is no test. It grew the metal in just 2 of 12 more that had been set aside as poorer tests. It grew a conducting nitride in 2 of 10 that did, and only from 450 °C. Of 28 that gave an oxide, another nitride or nothing, it wrongly grew the conductor in 11 (4 with that crowding), and nothing in 14. With O₂ or O₃ as the only co-reactant, all 12 processes of Co, Cu, Ni and W really gave oxides, but it gave the metal in 7. It was off by a mean 122 K (23% of the absolute temperature; +89 K with its sign) in 11 lowest reported temperatures of growth, most of all on the nitrides, against 79 K for guessing their median. In 11 temperatures of decomposition, many only bounds and none on Cu or Ni, it was off by 264 K (51%; +264 K), or 135 K (26%; +84 K) with graphite, against 66 K. Those figures count as 650 °C the 2 that didn't grow below that, and the 7 that didn't decompose (1 with graphite)."], "members": [{"member": "Si2H6", "note": "At 100 to 125 °C in RPBE the deposit's ratio of Si to Ru is over an eighth off 1, so some or all of it is another silicide or the metal, though it counts as RuSi. Any metal from the precursor by itself grows at this compound face's rates, though it would soon cover the face, so such growth may be false. The precursor's carbon has no sink in the model's main runs, so any that stays shuts the face, and limits the growth by assumption. A lack of deposition by the precursor alone, or a window's upper end, is therefore no sign that it's stable. In the other limit, if its carbon can also become graphite with no barrier, which may be too easy, the precursor alone first goes on depositing at 100 °C in rev-vdW-DF2. Only bare C atoms and chains become graphite, so any other fragments can jam the face, and delay that by over 100 K.", "rev-vdW-DF2": 0.0, "r²SCAN+rVV10": 0.0, "optB88-vdW": 0.0, "RPBE": 0.0}, {"member": "Si3H8", "note": "At 100 to 150 °C in RPBE the deposit's ratio of Si to Ru is over an eighth off 1, so some or all of it is another silicide or the metal, though it counts as RuSi. Any metal from the precursor by itself grows at this compound face's rates, though it would soon cover the face, so such growth may be false. The precursor's carbon has no sink in the model's main runs, so any that stays shuts the face, and limits the growth by assumption. A lack of deposition by the precursor alone, or a window's upper end, is therefore no sign that it's stable. In the other limit, if its carbon can also become graphite with no barrier, which may be too easy, the precursor alone first goes on depositing at 100 °C in rev-vdW-DF2. Only bare C atoms and chains become graphite, so any other fragments can jam the face, and delay that by over 100 K.", "rev-vdW-DF2": 0.0, "r²SCAN+rVV10": 0.0, "optB88-vdW": 0.0, "RPBE": 0.0}, {"member": "SiCl4 and then H2", "note": "Any metal from the precursor by itself grows at this compound face's rates, though it would soon cover the face, so such growth may be false. The precursor's carbon has no sink in the model's main runs, so any that stays shuts the face, and limits the growth by assumption. A lack of deposition by the precursor alone, or a window's upper end, is therefore no sign that it's stable. In the other limit, if its carbon can also become graphite with no barrier, which may be too easy, the precursor alone first goes on depositing at 100 °C in rev-vdW-DF2. Only bare C atoms and chains become graphite, so any other fragments can jam the face, and delay that by over 100 K.", "rev-vdW-DF2": 0.0, "r²SCAN+rVV10": 0.0, "optB88-vdW": 0.0, "RPBE": 0.0}, {"member": "SiH2Cl2", "note": "At 500 °C in RPBE the deposit's ratio of Si to Ru is over an eighth off 1, so some or all of it is another silicide or the metal, though it counts as RuSi. Any metal from the precursor by itself grows at this compound face's rates, though it would soon cover the face, so such growth may be false. The precursor's carbon has no sink in the model's main runs, so any that stays shuts the face, and limits the growth by assumption. A lack of deposition by the precursor alone, or a window's upper end, is therefore no sign that it's stable. In the other limit, if its carbon can also become graphite with no barrier, which may be too easy, the precursor alone first goes on depositing at 100 °C in rev-vdW-DF2. Only bare C atoms and chains become graphite, so any other fragments can jam the face, and delay that by over 100 K. ", "rev-vdW-DF2": 0.0, "r²SCAN+rVV10": 0.0, "optB88-vdW": 0.0, "RPBE": 0.0}, {"member": "SiH2I2", "note": "At 500 and 550 to 575 °C in RPBE the deposit's ratio of Si to Ru is over an eighth off 1, so some or all of it is another silicide or the metal, though it counts as RuSi. Any metal from the precursor by itself grows at this compound face's rates, though it would soon cover the face, so such growth may be false. The precursor's carbon has no sink in the model's main runs, so any that stays shuts the face, and limits the growth by assumption. A lack of deposition by the precursor alone, or a window's upper end, is therefore no sign that it's stable. In the other limit, if its carbon can also become graphite with no barrier, which may be too easy, the precursor alone first goes on depositing at 100 °C in rev-vdW-DF2. Only bare C atoms and chains become graphite, so any other fragments can jam the face, and delay that by over 100 K. ", "rev-vdW-DF2": 0.0, "r²SCAN+rVV10": 0.0, "optB88-vdW": 0.0, "RPBE": 0.0}, {"member": "SiH3CH3", "note": "At 600 to 625 °C in RPBE the deposit's ratio of Si to Ru is over an eighth off 1, so some or all of it is another silicide or the metal, though it counts as RuSi. Any metal from the precursor by itself grows at this compound face's rates, though it would soon cover the face, so such growth may be false. The precursor's carbon has no sink in the model's main runs, so any that stays shuts the face, and limits the growth by assumption. A lack of deposition by the precursor alone, or a window's upper end, is therefore no sign that it's stable. In the other limit, if its carbon can also become graphite with no barrier, which may be too easy, the precursor alone first goes on depositing at 100 °C in rev-vdW-DF2. Only bare C atoms and chains become graphite, so any other fragments can jam the face, and delay that by over 100 K.", "rev-vdW-DF2": 0.0, "r²SCAN+rVV10": 0.0, "optB88-vdW": 0.0, "RPBE": 0.0}, {"member": "SiH3Cl", "note": "Any metal from the precursor by itself grows at this compound face's rates, though it would soon cover the face, so such growth may be false. The precursor's carbon has no sink in the model's main runs, so any that stays shuts the face, and limits the growth by assumption. A lack of deposition by the precursor alone, or a window's upper end, is therefore no sign that it's stable. In the other limit, if its carbon can also become graphite with no barrier, which may be too easy, the precursor alone first goes on depositing at 100 °C in rev-vdW-DF2. Only bare C atoms and chains become graphite, so any other fragments can jam the face, and delay that by over 100 K. Near or below the simulated amounts of SiCl*, DFT's layers rebuild the face or react, so their saturation is unsure, and a real face may go on reacting.", "rev-vdW-DF2": 0.0, "r²SCAN+rVV10": 0.0, "optB88-vdW": 0.0, "RPBE": 0.0}, {"member": "SiH3N(CH3)2", "note": "Any metal from the precursor by itself grows at this compound face's rates, though it would soon cover the face, so such growth may be false. The precursor's carbon has no sink in the model's main runs, so any that stays shuts the face, and limits the growth by assumption. A lack of deposition by the precursor alone, or a window's upper end, is therefore no sign that it's stable. In the other limit, if its carbon can also become graphite with no barrier, which may be too easy, the precursor alone first goes on depositing at 100 °C in rev-vdW-DF2. Only bare C atoms and chains become graphite, so any other fragments can jam the face, and delay that by over 100 K.", "rev-vdW-DF2": 0.0, "r²SCAN+rVV10": 0.0, "optB88-vdW": 0.0, "RPBE": 0.0}, {"member": "SiH4", "note": "Any metal from the precursor by itself grows at this compound face's rates, though it would soon cover the face, so such growth may be false. The precursor's carbon has no sink in the model's main runs, so any that stays shuts the face, and limits the growth by assumption. A lack of deposition by the precursor alone, or a window's upper end, is therefore no sign that it's stable. In the other limit, if its carbon can also become graphite with no barrier, which may be too easy, the precursor alone first goes on depositing at 100 °C in rev-vdW-DF2. Only bare C atoms and chains become graphite, so any other fragments can jam the face, and delay that by over 100 K.", "rev-vdW-DF2": 0.0, "r²SCAN+rVV10": 0.0, "optB88-vdW": 0.0, "RPBE": 0.0}, {"member": "SiH4 and then H2", "note": "Any metal from the precursor by itself grows at this compound face's rates, though it would soon cover the face, so such growth may be false. The precursor's carbon has no sink in the model's main runs, so any that stays shuts the face, and limits the growth by assumption. A lack of deposition by the precursor alone, or a window's upper end, is therefore no sign that it's stable. In the other limit, if its carbon can also become graphite with no barrier, which may be too easy, the precursor alone first goes on depositing at 100 °C in rev-vdW-DF2. Only bare C atoms and chains become graphite, so any other fragments can jam the face, and delay that by over 100 K.", "rev-vdW-DF2": 0.0, "r²SCAN+rVV10": 0.0, "optB88-vdW": 0.0, "RPBE": 0.0}, {"member": "SiHCl3 and then H2", "note": "Any metal from the precursor by itself grows at this compound face's rates, though it would soon cover the face, so such growth may be false. The precursor's carbon has no sink in the model's main runs, so any that stays shuts the face, and limits the growth by assumption. A lack of deposition by the precursor alone, or a window's upper end, is therefore no sign that it's stable. In the other limit, if its carbon can also become graphite with no barrier, which may be too easy, the precursor alone first goes on depositing at 100 °C in rev-vdW-DF2. Only bare C atoms and chains become graphite, so any other fragments can jam the face, and delay that by over 100 K.", "rev-vdW-DF2": 0.0, "r²SCAN+rVV10": 0.0, "optB88-vdW": 0.0, "RPBE": 0.0}], "agreement": {"margin": 25.0, "all methods but RPBE": {"on_each_member's_sign": {"agree": 0, "disagree": 0, "too_close_to_tell": 11}, "on_each_pair's_order": {"agree": 0, "disagree": 0, "too_close_to_tell": 55}}, "all methods": {"on_each_member's_sign": {"agree": 0, "disagree": 0, "too_close_to_tell": 11}, "on_each_pair's_order": {"agree": 0, "disagree": 0, "too_close_to_tell": 55}}, "r²SCAN+rVV10 against rev-vdW-DF2": {"on_each_member's_sign": {"agree": 0, "disagree": 0, "too_close_to_tell": 11}, "on_each_pair's_order": {"agree": 0, "disagree": 0, "too_close_to_tell": 55}, "mean_difference": 0.0, "mean_absolute_difference_as_percent_of_the_mean_size": null, "mean_absolute_difference_in_changes_between_members_as_percent_of_their_mean_size": null}, "optB88-vdW against rev-vdW-DF2": {"on_each_member's_sign": {"agree": 0, "disagree": 0, "too_close_to_tell": 11}, "on_each_pair's_order": {"agree": 0, "disagree": 0, "too_close_to_tell": 55}, "mean_difference": 0.0, "mean_absolute_difference_as_percent_of_the_mean_size": null, "mean_absolute_difference_in_changes_between_members_as_percent_of_their_mean_size": null}, "RPBE against rev-vdW-DF2": {"on_each_member's_sign": {"agree": 0, "disagree": 0, "too_close_to_tell": 11}, "on_each_pair's_order": {"agree": 0, "disagree": 0, "too_close_to_tell": 55}, "mean_difference": 0.0, "mean_absolute_difference_as_percent_of_the_mean_size": null, "mean_absolute_difference_in_changes_between_members_as_percent_of_their_mean_size": null}}}]}